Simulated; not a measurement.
{"formula": "HfSnBr6", "space_group": "P-31c", "property": "orbital make-up of the electronic states", "method": {"name": "r²SCAN+rVV10, with Löwdin's projections of the states", "program": "our DFT code", "known_error": "In our tests on 61 crystals, our DFT code and VASP agreed within 0.05 eV on a centre and 1 point on a share nine times in ten, but another choice of orbitals often changes a share by 10 to 60% of itself, and typically moves a centre by 0.1 eV, or by 0.3 for an early metal's d and 0.7 for a metal's p."}, "notes": ["Our DFT code projects the states on free atoms' orbitals, made orthogonal by Löwdin's method, and our own script averages over energy, so counts and shares are approximate.", "A shell's centre is the mean energy of the middle 80% of its filled states, over all its element's atoms, and its marks are the means around their 10% and 90% points. Its count includes its share of the bonds, so a formally empty shell has one too.", "Energies are from the valence-band top, and states are counted down to −17 eV. A shell may have gaps between its marks, so its centre is a mean and needn't be a level. Weight in a distant band can pull a mark far out, and the centre too.", "The shares of the highest filled and the lowest empty state are means over any states that are degenerate with them. Those within 0.3 eV can differ, since a flatter band nearby can outweigh that state.", "The rest of the states lies in shells that aren't named, such as most elements' outer s, or in no orbital, as between the atoms. Most metals' empty p shells aren't projected on, so their neighbours' counts and shares take in part of that weight.", "These states are calculated without spin–orbit coupling, which would split Br 4p, Hf 5d and Sn 5p.", "The remaining notes are on the crystal's structure and ground state.", "The gap of a halide in r²SCAN+rVV10 is typically 25 to 35% too narrow, by our tests.", "With spin–orbit coupling a gap in r²SCAN+rVV10 is usually too narrow, so it needn't be nearer the real one than the gap without."], "values": {"filled_shells": {"Hf 5d": {"electrons_per_atom": 2.5, "centre_eV": null, "lower_mark_eV": null, "upper_mark_eV": -1.6}, "Sn 5s": {"electrons_per_atom": 2.0, "centre_eV": -4.77, "lower_mark_eV": -7.2, "upper_mark_eV": -0.1}, "Sn 5p": {"electrons_per_atom": 1.4, "centre_eV": null, "lower_mark_eV": null, "upper_mark_eV": -2.0}, "Br 4p": {"electrons_per_atom": 5.3, "centre_eV": -2.4, "lower_mark_eV": -3.9, "upper_mark_eV": -1.1}}, "shares_within_0.3_eV_of_the_valence_band_top_percent": {"Br 4p": 64, "Sn 5s": 27, "Hf 5d": 7, "the rest": 1}, "shares_within_0.3_eV_of_the_conduction_band_bottom_percent": {"Hf 5d": 75, "Br 4p": 15, "Sn 5p": 5, "the rest": 4}, "shares_of_the_highest_filled_state_percent": {"Br 4p": 63, "Sn 5s": 27, "Hf 5d": 9, "the rest": 1}, "shares_of_the_lowest_empty_state_percent": {"Hf 5d": 75, "Br 4p": 11, "Sn 5p": 9, "the rest": 5}}, "structure": {"cell": {"a": 7.094, "c": 12.248}, "sites": [["Hf", "2c", "1/3", "2/3", 0.25], ["Sn", "2a", 0, 0, 0.25], ["Br", "12i", 0.0317, 0.3686, 0.1255]], "relaxed_in": "r²SCAN+rVV10", "starting_structure": "a guess, made by putting other elements into another crystal's structure, and relaxing or resizing it with learned potentials"}, "ground_state": {"method": "r²SCAN+rVV10", "program": "our DFT code", "energy_above_hull_meV_per_atom": 0, "magnetic_order": "none"}, "notes_on_the_results": {"notes": ["Part of Hf 5d lies far down, among the s bands, which pull its lower mark down to −12.5 eV, and can pull its centre too, which comes out at −3.84 eV, so neither is given as a value.", "Part of Sn 5p lies far down, among the s bands, which pull its lower mark down to −14.6 eV, and can pull its centre too, which comes out at −4.57 eV, so neither is given as a value."]}, "run_times": {"this_property": ["Our DFT code, r²SCAN+rVV10 single point with density of states (16 atoms, 48 k-points, 405-point k-mesh for the density of states): 16 s on 16 vCPUs (AMD EPYC)."]}}